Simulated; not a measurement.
{"subject": "Segregation of Cl to the Σ5 (210)[001] symmetric tilt boundary of Rh (fcc)", "series": ["Guests at the Σ5 (210)[001] symmetric tilt boundary of Rh (fcc), in which the guest changes", "Cl at the grain boundaries of Rh (fcc), in which the boundary changes", "Cl at the Σ5 (210)[001] symmetric tilt boundary of fcc metals, in which the host changes"], "method": "Plane-wave PAW r²SCAN, at a cutoff of 450 eV, with no spin–orbit coupling, zero-point energy or entropy. The periodic cell has 150 sites and one guest for every 0.81 nm² of the boundary, 8.5 Å from its images. Its size is fixed, and its second boundary, whose atoms are held, is 13.1 Å away. The learned potential PET-MAD proposed forms at the boundary from 86 starts. r²SCAN relaxed 10 of those forms, mostly the likeliest to be lowest. The perfect crystal, in a cell of 108 sites, was searched likewise. The starts had the guest both on sites and in holes, and an atom that it replaces goes to the perfect crystal. A guest beside a vacancy wasn't tried, and a large one may lie lower there. Relaxations ran to 0.015 eV/Å, looser than the program's default, on 5 k-points with a Gaussian smearing of 0.25 eV. Each energy is a single point on 25 k-points, at a smearing of 0.15 eV, with a search for lower electronic states, extrapolated to no smearing. In those the program solves a few k-points and interpolates to the rest, which isn't its default, and the search's trials take a coarser mesh. The other cells' meshes are about as dense. The other methods are such single points on r²SCAN's lowest structures, scaled to their own volume of Rh: PBEsol (390 eV, lengths × 0.9943) and RPBE (390 eV, lengths × 1.0142). Neighbours are an element's atoms up to 1.25 times as far as its nearest. A segregation energy is a form's energy less that of the guest's lowest form in the perfect crystal, so a negative one means that the boundary binds it. Whether the guest would dissolve or precipitate isn't tested.", "known_errors": "In our tests on 14 cases in metals, twice the area moved the lowest segregation energy by 0.04 eV on average (6% of the mean size, and at most 0.20 eV), and the change in the work of separation by 0.05 eV on average (5% of the mean size, and at most 0.39 eV). Harder searches on other potentials found a form over 0.05 eV lower, in the bulk or at the boundary, in none of 40 random cases, and on the faces in 1 of 40.", "lab_check": "This sort missed its lab check, of segregation energies in metals. Differences between guests' enthalpies in one metal were off by 0.43 eV, or 139% of their measured size. The median of three of our higher-energy boundaries stood for a polycrystal. Ours is the lowest site's energy at 0 K, while a measurement is made hot, and averages over many sites.", "clean_boundary": {"method": "r²SCAN", "crystal": "fcc", "sigma": 5, "disorientation_deg": 36.87, "energy_J_m2": 1.457, "excess_volume_A": 0.38, "work_of_separation_J_m2": 4.15, "roomiest_hole_radius_A": 2.2, "roomiest_hole_radius_in_the_bulk_A": 1.9, "repeat_in_coincidence_cells": 1, "found_by": "A search of 1,798 trials on interatomic potentials, ranked by the learned PET-MAD, varied the grains' slide, the boundary's number of atoms and its repeat, at the crystal's composition. r²SCAN relaxed the lowest candidates, and this is the lowest of those that ended soundly, or the simplest that ties with it."}, "in_the_perfect_crystal": [{"form": "in place of Rh", "r²SCAN": {"site_without_the_guest": {"neighbours": "12 Rh at a mean 2.69 Å", "Voronoi_volume_A3": 13.7}, "guest_off_that_site_A": 0.48, "guest_to_neighbours_A": {"Rh": [2.37, 2.37, 2.41, 2.74, 2.74, 2.78, 2.78, 2.82, 2.82]}, "guest_Voronoi_volume_A3": 14.3, "largest_move_of_the_host_A": 0.08, "guest_Bader_charge_e": -0.4}}], "at_the_boundary": [{"form": "in place of Rh, 1.0 Å from the plane", "such_places_per_nm2": 6.19, "r²SCAN": {"site_without_the_guest": {"neighbours": "10 Rh at a mean 2.65 Å", "Voronoi_volume_A3": 14.4}, "guest_off_that_site_A": 0.72, "guest_to_neighbours_A": {"Rh": [2.26, 2.34, 2.39, 2.39, 2.65]}, "guest_Voronoi_volume_A3": 15.3, "largest_move_of_the_host_A": 0.26, "guest_Bader_charge_e": -0.41, "segregation_energy_eV": -1.57}}, {"form": "in place of Rh, 1.0 Å from the plane", "such_places_per_nm2": 6.19, "r²SCAN": {"site_without_the_guest": {"neighbours": "10 Rh at a mean 2.64 Å", "Voronoi_volume_A3": 14.3}, "guest_off_that_site_A": 0.76, "guest_to_neighbours_A": {"Rh": [2.25, 2.36, 2.38, 2.39, 2.64]}, "guest_Voronoi_volume_A3": 15.2, "largest_move_of_the_host_A": 0.26, "guest_Bader_charge_e": -0.41, "segregation_energy_eV": -1.53}}, {"form": "in place of Rh, on the plane (the roomiest site)", "such_places_per_nm2": 6.19, "r²SCAN": {"site_without_the_guest": {"neighbours": "12 Rh at a mean 2.81 Å", "Voronoi_volume_A3": 16.2}, "guest_off_that_site_A": 0.75, "guest_to_neighbours_A": {"Rh": [2.42, 2.42, 2.42, 2.45, 3.0]}, "guest_Voronoi_volume_A3": 17.0, "largest_move_of_the_host_A": 0.12, "guest_Bader_charge_e": -0.42, "segregation_energy_eV": -1.4}}, {"form": "in place of Rh, 1.0 Å from the plane", "such_places_per_nm2": 6.19, "r²SCAN": {"site_without_the_guest": {"neighbours": "11 Rh at a mean 2.71 Å", "Voronoi_volume_A3": 15.0}, "guest_off_that_site_A": 0.8, "guest_to_neighbours_A": {"Rh": [2.4, 2.45, 2.45, 2.68, 2.69, 2.95]}, "guest_Voronoi_volume_A3": 16.3, "largest_move_of_the_host_A": 0.18, "guest_Bader_charge_e": -0.43, "segregation_energy_eV": -1.31}}, {"form": "in place of Rh, 1.1 Å from the plane", "such_places_per_nm2": 6.19, "r²SCAN": {"site_without_the_guest": {"neighbours": "11 Rh at a mean 2.70 Å", "Voronoi_volume_A3": 15.0}, "guest_off_that_site_A": 0.77, "guest_to_neighbours_A": {"Rh": [2.41, 2.44, 2.44, 2.68, 2.68, 2.98]}, "guest_Voronoi_volume_A3": 16.2, "largest_move_of_the_host_A": 0.16, "guest_Bader_charge_e": -0.43, "segregation_energy_eV": -1.29}}, {"form": "interstitial, on the plane", "such_places_per_nm2": 12.38, "r²SCAN": {"nearest_site_of_the_clean_cell_A": 1.69, "guest_to_neighbours_A": {"Rh": [2.2, 2.23, 2.23, 2.31, 2.33]}, "guest_Voronoi_volume_A3": 13.1, "largest_move_of_the_host_A": 0.55, "guest_Bader_charge_e": -0.42, "segregation_energy_eV": -0.99}}, {"form": "in place of Rh, 1.9 Å from the plane (the tightest site)", "such_places_per_nm2": 6.19, "r²SCAN": {"site_without_the_guest": {"neighbours": "12 Rh at a mean 2.69 Å", "Voronoi_volume_A3": 13.7}, "guest_off_that_site_A": 0.83, "guest_to_neighbours_A": {"Rh": [2.31, 2.43, 2.43, 2.43, 2.44, 2.83]}, "guest_Voronoi_volume_A3": 14.6, "largest_move_of_the_host_A": 0.28, "guest_Bader_charge_e": -0.41, "segregation_energy_eV": -0.53}}], "lowest_form": {"segregation_energy_eV": {"r²SCAN": -1.57, "PBEsol": -1.59, "RPBE": -1.45}, "agreement": "The methods agree on the sign. In r²SCAN, PBEsol and RPBE the boundary binds the guest. They span 0.14 eV, or 9% of the largest."}, "cohesion": {"method": "The cell is parted at the weakest cut that was found for the clean boundary (others may be as weak) by 13 Å of vacuum, with a dipole correction, and relaxed. The change in the work of separation is the guest's energy on the faces less that in its lowest form at the boundary (Rice and Wang's measure), so a positive one strengthens it and a negative one embrittles it. This is ideal brittle parting, with no plasticity, and it matters only as far as the guest gathers there. r²SCAN relaxed 5 of the potential's forms on the faces.", "lab_check": "This sort passed its lab check, of the sign of a guest's effect on cohesion in metals. Most of those measurements are loose, and the size of the change is unchecked.", "doubts": ["Some of these results are doubtful; see the notes after them."], "with_the_guest_in_its_lowest_form_on_or_just_under_either_face": {"form": "added, 1.4 Å beyond the outermost plane of a face", "r²SCAN": {"guest_to_neighbours_A": {"Rh": [2.45, 2.45, 2.49]}, "largest_move_of_the_host_A": 0.06, "guest_Bader_charge_e": -0.47, "change_in_work_function_eV": 0.2, "segregation_energy_eV": -5.4}, "change_in_work_of_separation_eV_per_guest": {"r²SCAN": -3.83, "PBEsol": -3.7, "RPBE": -3.65}, "at_this_coverage": {"r²SCAN": {"J_m2": -0.76, "percent_of_the_clean_work": -18.3}}, "agreement": "The methods agree on the sign. In r²SCAN, PBEsol and RPBE it lowers the work of separation of the boundary. They span 0.18 eV, or 5% of the largest."}, "with_the_guest_left_where_that_cut_finds_it": {"form": "1.6 Å beyond the outermost plane of a face, with one Rh site left empty on the other face", "r²SCAN": {"site_without_the_guest": {"neighbours": "6 Rh at a mean 2.62 Å"}, "guest_to_neighbours_A": {"Rh": [2.37, 2.39]}, "largest_move_of_the_host_A": 0.08, "guest_Bader_charge_e": -0.47, "change_in_work_function_eV": 0.29, "segregation_energy_eV": -5.03}, "change_in_work_of_separation_eV_per_guest": {"r²SCAN": -3.46, "PBEsol": -3.29, "RPBE": -3.36}, "at_this_coverage": {"r²SCAN": {"J_m2": -0.69, "percent_of_the_clean_work": -16.5}}, "agreement": "The methods agree on the sign. In r²SCAN, PBEsol and RPBE it lowers the work of this parting, which isn't the easiest. They span 0.17 eV, or 5% of the largest."}, "notes_on_the_results": {"doubts": ["In r²SCAN, on the faces, the cell without the guest is magnetic, which may be an artefact."]}}, "structure": {"about": "The lowest form at the boundary, relaxed in r²SCAN, in Å, from the guest outwards. The boundary is normal to z.", "cell": [[9.502, -4.249, 0.0], [0.0, 8.498, 0.0], [0.0, 0.0, 26.248]], "atoms": "Cl 0.00 0.00 0.00; Rh 0.00 -0.82 2.10; Rh 0.00 2.08 1.08; Rh -1.96 1.06 -0.87; Rh 1.96 1.05 -0.88; Rh 0.00 0.22 -2.64; Rh -1.90 -1.55 -1.71; Rh 1.91 -1.55 -1.71; Rh 0.00 2.76 -1.76; Rh -1.94 -2.48 1.05; Rh 0.00 -3.22 -0.83; Rh 1.95 -2.48 1.04; Rh -1.90 0.96 2.85; Rh 1.91 0.96 2.85; Rh -3.80 -0.70 -0.18; Rh 3.81 -0.70 -0.18; Rh -1.92 3.60 -0.18; Rh 0.00 -2.35 -3.39; Rh 0.00 -3.30 2.83; Rh -3.81 1.83 1.03; Rh 3.82 1.83 1.03; Rh -1.91 1.90 -3.44; Rh 1.91 1.90 -3.44; Rh -3.80 -0.76 2.19; Rh 3.80 -0.76 2.19; Rh -1.90 -1.60 3.72; Rh 1.90 -1.60 3.72; Rh -1.92 3.48 2.21; Rh 0.00 0.11 4.58; Rh 0.00 2.67 3.76; Rh -3.79 0.21 -2.62; Rh 3.80 0.21 -2.62; Rh -1.89 -0.66 -4.28; Rh 1.90 -0.66 -4.28; Rh -3.79 2.74 -1.74; Rh 3.82 -3.22 -0.83; Rh 1.90 -4.03 -2.62; Rh 1.92 -4.90 -0.18; Rh 0.00 1.04 -5.16; Rh -1.89 4.47 -2.62; Rh 0.00 3.60 -4.30; Rh -3.80 -2.35 -3.43; Rh 3.81 -2.35 -3.43; Rh 3.82 -3.29 2.85; Rh 1.93 -5.01 2.21; Rh 0.00 -2.43 5.42; Rh -3.80 2.67 3.75; Rh -3.79 0.13 4.63; Rh 3.80 0.13 4.63; Rh -1.89 1.82 5.43; Rh 1.90 1.82 5.43; Rh 0.00 -1.52 -5.95; Rh -1.90 -3.20 -5.17; Rh 1.90 -3.20 -5.17; Rh 1.91 -4.11 4.64; Rh -3.81 1.05 -5.16; Rh 3.81 1.05 -5.16; Rh -3.81 5.28 -0.83; Rh -1.89 -0.73 6.29; Rh 1.90 -0.73 6.29; Rh -1.90 4.38 4.64; Rh -3.79 3.60 -4.29; Rh -1.90 2.73 -5.97; Rh 1.90 2.73 -5.96; Rh -3.79 -2.43 5.43; Rh -3.81 5.21 2.85; Rh 3.80 -2.43 5.43; Rh -1.90 0.17 -6.83; Rh 1.91 0.17 -6.83; Rh 3.80 -5.76 -1.74; Rh 0.00 0.96 7.15; Rh 0.00 3.52 6.30; Rh -3.80 -1.51 -5.96; Rh 3.80 -1.51 -5.96; Rh 3.80 -4.90 -4.29; Rh 3.81 -5.83 3.75; Rh 0.00 1.87 -7.69; Rh 0.00 -4.07 -6.84; Rh -1.90 -3.28 7.18; Rh 0.00 -1.59 7.96; Rh 1.90 -3.28 7.18; Rh -3.80 3.52 6.30; Rh -3.80 0.97 7.17; Rh 3.80 0.97 7.17; Rh -1.90 -2.37 -7.70; Rh 1.90 -2.37 -7.70; Rh 0.00 -0.69 -8.51; Rh -1.89 2.65 7.96; Rh 1.90 2.65 7.96; Rh -3.80 1.88 -7.70; Rh 3.80 1.88 -7.70; Rh 3.80 -4.07 -6.84; Rh 3.81 -4.98 6.30; Rh -3.79 -1.59 7.96; Rh 3.80 -1.59 7.96; Rh -3.80 4.43 -6.84; Rh -1.90 0.11 8.84; Rh 1.90 0.11 8.84; Rh -3.80 -0.69 -8.50; Rh 3.80 -0.69 -8.50; Rh -1.90 3.56 -8.51; Rh -1.90 1.03 -9.39; Rh 1.90 1.03 -9.39; Rh 0.00 -4.14 8.85; Rh 0.00 1.81 9.70; Rh 0.00 -3.22 -9.39; Rh 1.90 -4.94 -8.51; Rh -1.90 -2.44 9.71; Rh 1.90 -2.44 9.71; Rh 3.80 -4.14 8.84; Rh 0.00 -0.76 10.50; Rh -3.80 4.36 8.84; Rh -1.90 -1.52 -10.29; Rh 1.90 -1.52 -10.29; Rh -3.80 1.81 9.71; Rh 3.80 1.81 9.71; Rh 3.80 -3.22 -9.39; Rh 0.00 2.73 -10.29; Rh 0.00 0.21 -10.93; Rh -3.80 -0.75 10.51; Rh 3.80 -0.75 10.51; Rh -1.90 3.49 10.51; Rh -3.80 2.73 -10.29; Rh -3.80 5.28 -9.39; Rh -3.80 0.21 -10.93; Rh 3.80 0.21 -10.93; Rh -1.90 0.97 11.39; Rh 1.90 0.97 11.39; Rh 1.90 -5.01 10.51; Rh 1.90 -4.04 -10.93; Rh 0.00 -3.28 11.40; Rh -1.90 4.46 -10.93; Rh 0.00 -2.38 -12.11; Rh 3.80 -5.77 -10.29; Rh -1.90 1.87 -12.11; Rh 1.90 1.87 -12.11; Rh 3.80 -3.28 11.40; Rh -1.90 -1.57 12.30; Rh 1.90 -1.57 12.30; Rh 0.00 2.68 12.30; Rh -3.80 -2.38 -12.11; Rh 3.80 -2.38 -12.11; Rh 0.00 0.14 12.94; Rh -3.80 5.22 11.39; Rh -3.80 2.68 12.30; Rh -3.80 0.14 12.94; Rh 3.80 0.14 12.94; Rh 1.90 -4.11 12.94; Rh -1.90 4.39 12.94; Rh 3.80 -5.82 12.30"}, "run_times": ["relaxations with the learned potential PET-MAD, which propose the guest's sites, 3 runs (108 to 150 atoms): 111 to 406 s each on 16 vCPUs (AMD EPYC, Intel Xeon).", "r²SCAN relaxation, 4 runs (108 to 109 atoms): 100 to 309 s each on 8 vCPUs (AMD EPYC).", "r²SCAN single point, with a search for lower electronic states, in the DFT code, 6 runs (108 to 150 atoms): 33 to 66 s each on one H200.", "r²SCAN single point, with a search for lower electronic states, in the DFT code, 7 runs (108 to 151 atoms): 35 to 349 s each on one H100.", "PBEsol stresses of the perfect crystal, for its lattice, in the DFT code (1 atoms): 6 s on 16 vCPUs (AMD EPYC).", "PBEsol single point, with a search for lower electronic states, in the DFT code, 4 runs (108 to 151 atoms): 20 to 38 s each on one H200.", "RPBE stresses of the perfect crystal, for its lattice, in the DFT code (1 atoms): 5 s on 16 vCPUs (AMD EPYC).", "RPBE single point, with a search for lower electronic states, in the DFT code, 3 runs (108 to 150 atoms): 22 to 41 s each on one H100.", "RPBE single point, with a search for lower electronic states, in the DFT code, 4 runs (108 to 151 atoms): 19 to 45 s each on one H200.", "r²SCAN relaxation, 12 runs (150 to 151 atoms): 11 to 48 s each on one H200.", "r²SCAN relaxation, 8 runs (150 to 151 atoms): 11 to 49 s each on one H100.", "PBEsol single point, with a search for lower electronic states, in the DFT code, 3 runs (150 atoms): 29 to 45 s each on one H100."]}